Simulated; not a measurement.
{"formula": "Ba2BN2H", "space_group": "Pnma", "property": "orbital make-up of the electronic states", "method": {"name": "r²SCAN, with Löwdin's projections of the states", "program": "our DFT code", "known_error": "In our tests on 61 crystals, our DFT code and VASP agreed within 0.05 eV on a centre and 1 point on a share nine times in ten, but another choice of orbitals often changes a share by 10 to 60% of itself, and typically moves a centre by 0.1 eV, or by 0.3 for an early metal's d and 0.7 for a metal's p."}, "notes": ["Our DFT code projects the states on free atoms' orbitals, made orthogonal by Löwdin's method, and our own script averages over energy, so counts and shares are approximate.", "A shell's centre is the mean energy of the middle 80% of its filled states, over all its element's atoms, and its marks are the means around their 10% and 90% points. Its count includes its share of the bonds, so a formally empty shell has one too.", "What a shell has below the lowest energy that is counted, as in the 2s bands of N, O and F, is left out, so its count can be short.", "Energies are from the valence-band top, and states are counted down to −12 eV, or −17 for Ba 5p. A shell may have gaps between its marks, so its centre is a mean and needn't be a level. Weight in a distant band can pull a mark far out, and the centre too.", "The shares of the highest filled and the lowest empty state are means over any states that are degenerate with them. Those within 0.3 eV can differ, since a flatter band nearby can outweigh that state.", "The rest of the states lies in shells that aren't named, such as most elements' outer s, or in no orbital, as between the atoms. Most metals' empty p shells aren't projected on, so their neighbours' counts and shares take in part of that weight.", "The empty d shell of Ba is projected on for the shares, and not for the counts.", "The d shell of Ba is wide enough to take in part of the neighbours' states, so its weight in the filled states can be too high.", "These states are calculated without spin–orbit coupling, which would split Ba 5p.", "The remaining notes are on the crystal's structure and ground state.", "The gap in r²SCAN is typically 20 to 30% too narrow, by our tests."], "values": {"filled_shells": {"Ba 5p": {"electrons_per_atom": 6.0, "centre_eV": -11.76, "lower_mark_eV": -12.3, "upper_mark_eV": -11.1}, "B 2p": {"electrons_per_atom": 1.6, "centre_eV": -2.67, "lower_mark_eV": -4.5, "upper_mark_eV": -2.3}, "N 2p": {"electrons_per_atom": 4.5, "centre_eV": -1.9, "lower_mark_eV": -3.7, "upper_mark_eV": -0.3}, "H 1s": {"electrons_per_atom": 1.6, "centre_eV": -1.35, "lower_mark_eV": -2.1, "upper_mark_eV": -0.9}}, "shares_within_0.3_eV_of_the_valence_band_top_percent": {"N 2p": 84, "Ba 5d": 9, "H 1s": 2, "the rest": 5}, "shares_within_0.3_eV_of_the_conduction_band_bottom_percent": {"Ba 5d": 89, "N 2p": 5, "B 2p": 3, "the rest": 3}, "shares_of_the_highest_filled_state_percent": {"N 2p": 93, "Ba 5d": 3, "the rest": 4}, "shares_of_the_lowest_empty_state_percent": {"Ba 5d": 95, "N 2p": 2, "B 2p": 1, "the rest": 2}}, "structure": {"cell": {"a": 10.664, "b": 4.197, "c": 10.515}, "sites": [["Ba", "4c", 0.0308, 0.25, 0.1647], ["Ba", "4c", 0.1798, 0.25, 0.5104], ["B", "4c", 0.2198, 0.25, 0.8273], ["N", "4c", 0.1394, 0.25, 0.9263], ["N", "4c", 0.3094, 0.25, 0.7385], ["H", "4c", 0.4494, 0.25, 0.0934]], "relaxed_in": "r²SCAN", "starting_structure": "a guess, made by putting other elements into another crystal's structure, and relaxing or resizing it with learned potentials"}, "ground_state": {"method": "r²SCAN", "program": "our DFT code", "energy_above_hull_meV_per_atom": 0, "magnetic_order": "none"}, "notes_on_the_results": {"notes": ["The highest energy at which Ba 5p holds most of the states is −11.31 eV, and the next band begins 7.40 eV above that."]}, "run_times": {"this_property": ["Our DFT code, r²SCAN single point with density of states, 2 runs (24 atoms, 54 k-points, 468-point k-mesh for the density of states): 40 s to 1.8 min each on 16 vCPUs.", "Of these, the runs added for the analysis of the shells (methods run: r²SCAN) used 11 vCPU-minutes.", "Of these, the runs added for the analysis of the band edges (methods run: r²SCAN) used 29 vCPU-minutes.", "A calculation may also rest on runs that weren't added for it."]}}